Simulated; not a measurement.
{"formula": "Fr2RbScF6", "space_group": "Fm-3m", "property": "orbital make-up of the electronic states", "method": {"name": "r²SCAN, with Löwdin's projections of the states", "program": "our DFT code", "known_error": "In our tests on 61 crystals, our DFT code and VASP agreed within 0.05 eV on a centre and 1 point on a share nine times in ten, but another choice of orbitals often changes a share by 10 to 60% of itself, and typically moves a centre by 0.1 eV, or by 0.3 for an early metal's d and 0.7 for a metal's p."}, "notes": ["Our DFT code projects the states on free atoms' orbitals, made orthogonal by Löwdin's method, and our own script averages over energy, so counts and shares are approximate.", "A shell's centre is the mean energy of the middle 80% of its filled states, over all its element's atoms, and its marks are the means around their 10% and 90% points. Its count includes its share of the bonds, so a formally empty shell has one too.", "What a shell has below the lowest energy that is counted, as in the 2s bands of N, O and F, is left out, so its count can be short.", "Energies are from the valence-band top, and states are counted down to −12 eV, or −17 for Rb 4p. A shell may have gaps between its marks, so its centre is a mean and needn't be a level. Weight in a distant band can pull a mark far out, and the centre too.", "The shares of the highest filled and the lowest empty state are means over any states that are degenerate with them. Those within 0.3 eV can differ, since a flatter band nearby can outweigh that state.", "The d shell of Sc is wide enough to take in part of the neighbours' states, so its weight in the filled states can be too high.", "These states are calculated without spin–orbit coupling, which would split Rb 4p.", "The remaining notes are on the crystal's structure and ground state.", "Nearly all the compounds of Fr from which the hull is built are copies of like elements' compounds, so a missing competing phase is likelier than usual.", "The gap of a halide in r²SCAN is typically 25 to 35% too narrow, by our tests."], "caution": "Some of these results are doubtful; see the notes after them.", "structure": {"cell": {"a": 9.443}, "sites": [["Fr", "8c", 0.25, 0.25, 0.25], ["Rb", "4a", 0, 0, 0], ["Sc", "4b", 0.5, 0.5, 0.5], ["F", "24e", 0.2858, 0, 0]], "relaxed_in": "r²SCAN", "starting_structure": "a guess, made by putting other elements into another crystal's structure, with its cell estimated from like compounds, by learned potentials and a fit to DFT's volumes"}, "values": {"filled_shells": {"Rb 4p": {"electrons_per_atom": 6.0, "centre_eV": -6.59, "lower_mark_eV": -6.6, "upper_mark_eV": -5.9}, "Sc 3d": {"electrons_per_atom": 1.0, "centre_eV": -1.32, "lower_mark_eV": -2.4, "upper_mark_eV": -1.0}, "F 2p": {"electrons_per_atom": 5.7, "centre_eV": -0.68, "lower_mark_eV": -1.6, "upper_mark_eV": 0.0}}, "shares_within_0.3_eV_of_the_valence_band_top_percent": {"F 2p": 96, "the rest": 4}, "shares_within_0.3_eV_of_the_conduction_band_bottom_percent": {"F 2p": 1, "the rest": 99}, "shares_of_the_highest_filled_state_percent": {"F 2p": 97, "the rest": 3}, "shares_of_the_lowest_empty_state_percent": {"the rest": 100}}, "ground_state": {"method": "r²SCAN", "program": "our DFT code", "energy_above_hull_meV_per_atom": 0, "magnetic_order": "none"}, "notes_on_the_results": {"notes": ["The highest energy at which Rb 4p holds most of the states is −6.52 eV, and the next band begins 2.55 eV above that.", "The rest of the states lies in shells that aren't named, such as most elements' outer s, or in no orbital, as between the atoms. At the conduction-band bottom it is so large that the named shells are a poor description. Most metals' empty p shells aren't projected on, so their neighbours' counts and shares take in part of that weight."]}, "run_times": {"this_property": ["Our DFT code, r²SCAN single point with density of states (10 atoms, 5×5×5 k-mesh, 10×10×10 k-mesh for the density of states): 9 s on 16 vCPUs (Intel Xeon)."]}}